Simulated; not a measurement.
{"reaction": "Hf(N(CH3)2)4 + BCl3 → Hf(N(CH3)2)3Cl + BCl2N(CH3)2", "what": "Exchange of ligands in the gas: N(CH3)2 on Hf changes places with Cl on the B of BCl3.", "about": "One reaction of two uncharged molecules in the gas. The first is a precursor for atomic layer or chemical vapour deposition, a fragment of one or the product of its earlier exchanges, and the other a co-reactant, etchant, by-product or radical that it may meet. Such reactions run where doses overlap, and are only analogues of those on a surface. The reaction was listed by rule, so the same pair may react faster in another way, and its molecules may never have been made. Each is taken as a monomer, though some, such as BH3 and many of Al's, dimerise. Formulas show which atoms are joined, and no multiple bonds.", "method": {"program": "PySCF 2.15.1, in Gaussian basis sets with density fitting. Elements beyond Kr have scalar-relativistic core potentials, and lighter ones no relativity.", "search": "The learned potential OrbMol-v2 searched each molecule's shapes, conformers and spins. It sought the path from random guesses with the bonds half made, and by drawing the free molecules together, and followed each saddle down on both sides. Isomers of one complex are taken to interconvert freely.", "structures": "The lowest few forms of each molecule and the lowest path's saddles were relaxed in ωB97X-D3(BJ), in def2-TZVP with def2-SVP on C and H. So were that path's intermediates, and the reactants' complex and the deepest one where the potential binds them by over 34 kJ/mol, in one whole spin. That functional also gave the harmonic vibrations (by finite differences), the dipoles, the Mayer bond orders and the Hirshfeld charges, whose free atoms are spherical, spin-restricted Hartree–Fock ones.", "energies": "Single points on those structures in def2-TZVPD, with no counterpoise correction. ωB97M-V is the main method, and each molecule has the spin that is lowest in it. Open shells are unrestricted, and so is a singlet saddle, pair's complex or molecule with a partly filled d shell, where ωB97X-D3(BJ) finds that lower. Those states were tested for stability only in that functional, from which the others start. The d⁰ molecules of Cr, Ru and Os were tested too, unless a doubt says otherwise, but are taken as open shells only where all four functionals prefer that by 8 kJ/mol or more, since exact exchange favours it. Other singlet molecules are restricted and untested. r²SCAN has no exact exchange, and usually puts barriers too low. Spin–orbit coupling is left out, but for the levels of free O, OH and halogen atoms, which are from separate first-order PBE0 runs in our DFT code.", "thermal_terms": "Ideal gases at 1 bar, of rigid rotors with unscaled harmonic vibrations, each in one conformer. The entropy of modes under about 100 cm⁻¹ is damped by Grimme's formula. All the methods share these terms.", "rates": "Transition-state theory from the free reactants over each saddle, with Eckart's tunnelling. That is in series with their meeting, as hard spheres 5 Å across, and with the products' parting, by detailed balance with such a meeting (or for a single product, with its falling apart at kT/h). They're forward rates, in the limit of high pressure, with any complex in a steady state. An error of 10 kJ/mol changes one eightfold at 300 °C. The shared entropies' error can be tenfold too, and isn't in the spread."}, "known_errors": ["Against measurements on small molecules, ωB97M-V missed three of our five marks. Its reaction enthalpies are off by 7 kJ/mol on average (8%) in 27 cases with no transition metal, which passed, and by 20 (24%) in 14 with one, which missed. Its 16 rates of abstraction are off threefold on average, which passed. Its 12 other rates are off twentyfold, and their changes between like cases by 106%, which missed. The worst are its only two of transition metals: Ti(NMe2)4 with NH3 is ten million times too slow, for no known reason, and Fe(CO)4 with H2, which changes spin, 20,000 times too fast. Its 20 activation energies are off by 7 kJ/mol (42%), which missed. In that order CCSD(T), which lacks that Ti case, is off by 6%, 16%, elevenfold, eightfold and 21%. Four more cases have no calculated rate. Nearly all the rates are of silanes and germanes, and none is of Mo, W, Ru, Rh or Ir, nor of an exchange between centres, a silylation, an addition to an oxo or a transfer of O.", "In 47 random cases with a rate, most of them small, a separate search from other random starts gave one over ten times higher in 1 (2%), by 300,000 times, and over ten times lower in 2.", "DFT refines only the potential's lowest saddle for a stage, unless that fails. "], "molecules": {"Hf(N(CH3)2)4": {"spin": "singlet", "reacting_bonds": ["Hf–N 2.05 Å, order 1.04"], "charges_e": ["Hf +0.70"], "dipole_D": 0.01, "symmetry_number": 2}, "BCl3": {"spin": "singlet", "reacting_bonds": ["B–Cl 1.74 Å, order 1.33"], "charges_e": ["B +0.16"], "dipole_D": 0.0, "symmetry_number": 6}, "Hf(N(CH3)2)3Cl": {"spin": "singlet", "reacting_bonds": ["Hf–Cl 2.41 Å, order 1.01"], "charges_e": ["Hf +0.65"], "dipole_D": 3.08, "symmetry_number": 3}, "BCl2N(CH3)2": {"spin": "singlet", "reacting_bonds": ["B–N 1.39 Å, order 1.48"], "charges_e": ["B +0.16"], "dipole_D": 3.23, "symmetry_number": 2}}, "reaction_enthalpy_at_298_K_kJ_mol": {"ωB97M-V": -183.9, "PW6B95-D3(BJ)": -186.2, "PBE0-D3(BJ)": -183.0, "r²SCAN-D4": -183.2, "range": "3.2 kJ/mol, 2% of their mean size", "signs": "agree"}, "of_which_zero_point_kJ_mol": 10.0, "reaction_entropy_at_298_K_J_mol_K": -3.5, "ωB97M-V_reaction_free_energy_at_1_bar_kJ_mol": {"100 °C": -183.1, "200 °C": -183.4, "300 °C": -183.8, "400 °C": -184.2}, "paths": [{"whole_spin": "singlet", "tries": 124, "path": "The lowest found. A lower one may exist.", "stages": [{"no_barrier": "On the potential the free reactants can fall together into an intermediate with both the old and the new bonds with no barrier. ωB97X-D3(BJ) single points at 21 places on that approach, from +7 to -229 kJ/mol over those molecules in their lowest spins, show none over 4 kJ/mol, though one between two of them wouldn't show, and that functional and basis tend to bind more than ωB97M-V does."}, {"imaginary_mode_cm-1": "82i", "enthalpy_over_the_free_reactants_at_298_K_kJ_mol": {"ωB97M-V": -162.9, "PW6B95-D3(BJ)": -157.6, "PBE0-D3(BJ)": -149.9, "r²SCAN-D4": -147.3, "range": "15.6 kJ/mol, 10% of their mean size", "signs": "agree"}, "of_which_zero_point_kJ_mol": 13.0, "entropy_at_298_K_J_mol_K": -209.8, "parting": ["Hf–N 2.53 Å, order 0.23", "B–Cl 2.58 Å, order 0.23"], "forming": ["Hf–Cl 2.49 Å, order 0.76", "B–N 1.47 Å, order 1.08"], "charge_on_the_first_reactants_atoms_e": 0.17, "structure_Å": "Hf 0.00 0.00 0.00; C 2.13 2.36 0.72; H 2.50 3.37 0.97; H 2.23 1.72 1.61; H 2.74 1.94 -0.09; N 0.71 2.40 0.32; C -0.11 2.96 1.42; H -1.17 2.88 1.16; H 0.08 2.38 2.33; H 0.13 4.02 1.59; C -0.62 -2.86 0.10; H 0.31 -2.67 0.67; H -1.34 -3.34 0.80; H -0.37 -3.61 -0.68; N -1.15 -1.64 -0.47; C -2.35 -1.88 -1.23; H -2.17 -2.59 -2.07; H -3.15 -2.33 -0.60; H -2.74 -0.95 -1.66; C -1.38 -0.09 2.55; H -1.52 0.72 3.29; H -1.69 -1.04 3.03; H -2.11 0.10 1.73; N -0.03 -0.15 2.03; C 0.95 -0.42 3.06; H 0.99 0.38 3.82; H 1.96 -0.52 2.62; H 0.73 -1.37 3.60; C 1.71 -1.00 -2.16; H 0.70 -0.83 -2.56; H 2.42 -0.43 -2.79; H 1.94 -2.08 -2.27; N 1.79 -0.59 -0.76; C 3.10 -0.79 -0.20; H 3.42 -1.85 -0.26; H 3.13 -0.49 0.86; H 3.87 -0.19 -0.73; Cl 1.45 2.47 -2.36; B 0.45 2.98 -1.00; Cl -1.57 1.41 -1.31; Cl -0.43 4.50 -1.18"}], "lowest_complexes_found": [{"what": "an intermediate with both the old and the new bonds", "enthalpy_over_the_free_reactants_at_298_K_kJ_mol": {"ωB97M-V": -202.6, "PW6B95-D3(BJ)": -200.5, "PBE0-D3(BJ)": -192.1, "r²SCAN-D4": -185.1, "range": "17.5 kJ/mol, 9% of their mean size", "signs": "agree"}, "entropy_at_298_K_J_mol_K": -217.2, "parting": ["Hf–N 2.36 Å, order 0.38", "B–Cl 1.90 Å, order 0.96"], "forming": ["Hf–Cl 2.81 Å, order 0.32", "B–N 1.53 Å, order 0.96"], "other_bonds_between_the_two": ["Hf–Cl 2.81 Å, order 0.32"], "charge_on_the_first_reactants_atoms_e": 0.12}]}], "rates": {"°C": [100, 200, 300, 400], "log10_rate_constant_cm3_per_molecule_and_s": {"ωB97M-V": [-9.6, -9.6, -9.5, -9.5], "PW6B95-D3(BJ)": [-9.6, -9.6, -9.5, -9.5], "PBE0-D3(BJ)": [-9.6, -9.6, -9.5, -9.5], "r²SCAN-D4": [-9.6, -9.6, -9.5, -9.5], "range": [0.0, 0.0, 0.0, 0.0]}, "ωB97M-V_log10_chance_per_collision": [0.0, 0.0, 0.0, 0.0], "ωB97M-V_limited_at_300_°C_by": "the reactants' meeting, so this is only a ceiling, and the need to line up can make the real rate far lower", "ωB97M-V_tunnelling_factor_at_the_highest_saddle": [1.0, 1.0, 1.0, 1.0]}, "doubts": ["Some of these results are doubtful; see the notes after them."], "notes_on_the_results": {"doubts": ["Its highest saddle lies below the free reactants in electronic energy, where transition-state theory overstates the rate."]}, "run_times": ["search over shapes, conformers and spins, with the learned potential OrbMol-v2, 2 runs (29 to 37 atoms): 64 to 169 s each on 16 vCPUs (AMD EPYC, Intel Xeon).", "ωB97X-D3(BJ) relaxations and vibrations, and single points in four functionals, in PySCF, 2 runs (29 to 37 atoms): 2,570 to 4,979 s each on 16 vCPUs (AMD EPYC, Intel Xeon).", "search over shapes, conformers and spins, with the learned potential OrbMol-v2, 2 runs (4 to 12 atoms): 11 to 26 s each on 4 vCPUs (AMD EPYC).", "ωB97X-D3(BJ) relaxations and vibrations, and single points in four functionals, in PySCF (4 atoms): 66 s on 4 vCPUs (AMD EPYC).", "ωB97X-D3(BJ) relaxations and vibrations, and single points in four functionals, in PySCF (12 atoms): 268 s on 8 vCPUs (AMD EPYC).", "search for a reaction's path, with the learned potential OrbMol-v2 (41 atoms): 2,284 s on 16 vCPUs (Intel Xeon).", "ωB97X-D3(BJ) single points along a path, in PySCF (41 atoms): 3,271 s on 32 vCPUs (Intel Xeon).", "ωB97X-D3(BJ) saddle search and vibrations, and single points in four functionals, in PySCF (41 atoms): 17,384 s on 32 vCPUs (AMD EPYC).", "ωB97X-D3(BJ) relaxation of a complex, its vibrations, and single points in four functionals, in PySCF (41 atoms): 10,962 s on 32 vCPUs (AMD EPYC)."]}